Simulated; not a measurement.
{"film": "amorphous InGaZnO₄ (cooled at 3 K/ps)", "defect": "one added F", "series": "Added F atoms in amorphous InGaZnO₄ (cooled at 3 K/ps), from site to site", "method": "Plane-wave PAW DFT in our DFT code, at the one k-point (¼, ¼, ¼) and at the film's own fixed lattice. r²SCAN found the structures, with the middle of a smooth cutoff at 330 eV in the searches and then at 540 eV. HSE06, DD-PBE0 and HISS are single points at those structures, at 510 eV. DD-PBE0 has 1/ε∞ = 0.275 of exact exchange, by the film's calculated ε∞, and HISS is a double range-separated hybrid. An even number of electrons was relaxed without spin, and then tested for a lower magnetic state in r²SCAN, but not in the hybrids. \"HSE06, relaxed\" is no single point, but has each structure converged again in HSE06. At each charge DFT relaxed starting structures about the site. Where a first round of those gave a form of the wanted sort, with an even number of electrons, a learned potential proposed more. The lowest form of that sort was taken, which needn't be the lowest in the cell. Where hops were searched, it then settled, step by step, into any lower minimum that it reaches with its charge kept, either over less than 0.2 eV or, if that minimum is no hop away, by a way no higher than its lowest hop. The film wasn't annealed about it. Only the ion F⁻ was searched, between the film's atoms or in the place of an O that it pushes out. The first starts lay within about 3.5 Å of the chosen O, and were followed wherever they relaxed to. A hop moves the defect by over 1.5 Å, or changes which anions are bonded to each other. It keeps its charge all the way, and in r²SCAN has a barrier back of at least 0.15 eV. Ways on which the charge leaves for a band weren't aimed at, and don't count. A move of under 2.5 Å counts only if the ion both loses a metal and gains one. Changing places with an O was hardly searched. A hop may only cross the void that it's in, and leaving that can take several times as much, so the lowest doesn't show how mobile it is. A hop's barrier is r²SCAN's highest saddle over the start, with no zero-point energy or correction for images. Where it has several, those within 0.1 eV of that one were tested too, and some lower ones, as where its prefactor is large. Its rate adds the waiting time over any of them that lengthens the wait by a quarter or more in some method. An untested one may still be the slowest. A rate is along that one way, and counts no time in any minimum but the start. A hop's end may fall further. A single hop may be undone, so these aren't the activation energies of diffusion. Climbing-image nudged elastic bands (NEBs) ran towards the likeliest neighbouring minima. A saddle was sought at each hump, and any that converged was relaxed down both sides, until saddles, or NEBs with no hump, joined the two ends, or a few rounds had run. The lowest hops found are given, with each sort of end in turn. Rates are from harmonic transition-state theory with quantum modes and no thermal expansion, times Skodje and Truhlar's tunnelling factor for a parabolic barrier. A prefactor is one saddle's rate divided by exp(−barrier/kT), so it includes the zero-point energy, which the barrier leaves out. Every method's rate has r²SCAN's prefactor, in which any other mode within 15 cm⁻¹ of zero counts as 15. The modes are the whole cell's, at the lower cutoff. Structures and charges are r²SCAN's. A way that was still unjoined after a few rounds of NEBs was dropped, unless those put it under every joined hop, in which case more were run. In, Ga and Zn count as bonded to O, F or N within 2.65, 2.35 and 2.5 Å, and to Cl within 0.35 more. Two anions are bonded within 2.1 Å, or 2.3 with Cl. A metal's count of O leaves out an added O₂. Its bond to O is broken or made if it passes that length by 0.15 Å on both sides.", "film's_making": "The film is modelled by 8 cubic, periodic and stoichiometric cells of 168 atoms, with no surface and no hydrogen of their own. A learned potential cooled each from a melt, at 3 K/ps from 1,900 to 700 K, at no pressure. r²SCAN relaxed the cells to zero pressure, though a cube keeps a shear stress of about 1 GPa, and aged them: it put a vacancy (neutral, and +2) or a proton at each O, or a hydride beside each metal atom, relaxed, undid that and relaxed again, and kept any form that was over 0.04 eV lower with no O–O or metal–metal bond. A wider search can still find lower ones. A sputtered or ALD film isn't made so, and its structure may differ.", "known_errors": "At 14 sites of seven such defects in two compositions, r²SCAN's search was repeated with about twice the starts and paths. Two, of F and Cl in an O's place, found lower starts and hadn't ended. Of the others' 14 lowest barriers, eight stayed within 0.05 eV, and six fell, by 3 to 23%, so a lower hop is often missed. Converged again in cells four times as large, in r²SCAN at the lower cutoff, 13 barriers moved by 0.06 eV (root mean square; 4% of their mean), and one of them by about 20%. Another, which moves 26 atoms, didn't converge there. At the same structures, 94 r²SCAN barriers, none of them O₂'s, differed in VASP by 0.05 eV (root mean square; 4% of their mean), and the oxide ion's by 9%. Against the RPA at the same structures, 131 barriers of F, Cl, N₂ and the oxide ion differed by 8% in r²SCAN, 4% in HSE06, 5% in DD-PBE0 and 14% in HISS (root mean squares, over their mean of 1.3 eV). These defects' prefactors weren't tested, and nor was the harmonic approximation.", "lab_check": "We know of no measured barrier or rate that is surely this defect's, so these values are unchecked.", "cell": {"atoms": "In24 Ga24 Zn24 O96", "side_Å": 12.85, "film's_density_g/cm³": 5.88}, "site": "cell 3, site 111, an O that was chosen at random, apart from its cell's others, though its defect then led to a lower form of the cell", "charges": [{"charge": "−1", "start": {"it_is": "a fluoride ion", "its_anions": [{"atom": "F", "its_metals_(and_how_many_O_each_has)": "Zn at 2.09 Å (5 O), Ga at 2.13 Å (4 O), In at 2.32 Å (5 O)", "Bader_charge_e": -0.81}]}, "search": "21 relaxations at neighbouring places, 26 NEBs and 30 saddles, some of which may be the same", "hops": [{"hop": "F moves to another place", "its_move_Å": 3.69, "its_metals": {"kept": "none", "lost": "InGaZn", "gained": "GaZn"}, "saddles_on_the_way": 1, "film's_change": {"furthest_move": "F by 3.69 Å", "move_over_0.5_Å": "1 F and 1 Zn", "bonds_broken": "1 Zn–O"}, "saddle": {"its_unstable_mode_moves_most": "F", "its_anions": [{"atom": "F", "its_metals_(and_how_many_O_each_has)": "Ga at 1.85 Å (4 O)", "Bader_charge_e": -0.8}], "atoms_within_3.5_Å_of_the_moving_F_xyz": "F 0.00 0.00 0.00; Ga -1.43 1.18 -0.10; O -1.70 0.49 -1.91; O -0.34 2.45 0.92; O 2.86 0.07 -0.28; O -2.48 0.59 1.35; Zn 2.35 -1.78 -0.09; O 1.15 -2.46 1.17; Zn -0.88 -0.95 -2.91; O 0.41 -2.27 -2.32; O 1.96 0.21 2.62; In 1.25 3.13 -0.33; Ga 3.07 0.93 1.30; In 0.77 2.06 2.67", "imaginary_wavenumber_cm⁻¹": 60}, "end": {"it_is": "a fluoride ion", "its_anions": [{"atom": "F", "its_metals_(and_how_many_O_each_has)": "Ga at 2.01 Å (4 O), Zn at 2.04 Å (3 O)", "Bader_charge_e": -0.8}]}, "end_over_the_start_eV": {"r²SCAN": 0.41, "HSE06": 0.39, "DD-PBE0": 0.4, "HISS": 0.43, "HSE06, relaxed": 0.38}, "barrier_eV": {"r²SCAN": 0.67, "HSE06": 0.62, "DD-PBE0": 0.64, "HISS": 0.68, "HSE06, relaxed": 0.61}, "barrier's_range_across_methods": {"eV": 0.07, "percent_of_their_mean": 10}, "zero-point_change_eV": -0.01, "rates": {"100 °C": {"prefactor_THz": 65.0, "log10_of_the_rate_per_second": {"r²SCAN": 4.8, "HSE06": 5.4, "DD-PBE0": 5.2, "HISS": 4.6, "HSE06, relaxed": 5.5}, "range_in_decades": 0.9}, "250 °C": {"prefactor_THz": 69.0, "log10_of_the_rate_per_second": {"r²SCAN": 7.4, "HSE06": 7.9, "DD-PBE0": 7.7, "HISS": 7.3, "HSE06, relaxed": 7.9}, "range_in_decades": 0.6}, "400 °C": {"prefactor_THz": 70.0, "log10_of_the_rate_per_second": {"r²SCAN": 8.9, "HSE06": 9.2, "DD-PBE0": 9.1, "HISS": 8.8, "HSE06, relaxed": 9.3}, "range_in_decades": 0.5}}}, {"hop": "F moves to another place", "its_move_Å": 4.28, "its_metals": {"kept": "In", "lost": "GaZn", "gained": "Zn"}, "saddles_on_the_way": 1, "film's_change": {"furthest_move": "F by 4.28 Å", "move_over_0.5_Å": "1 F, 3 O and 1 In", "bonds_made": "2 In–O, 1 Ga–O and 1 Zn–O"}, "saddle": {"its_unstable_mode_moves_most": "F", "its_anions": [{"atom": "F", "its_metals_(and_how_many_O_each_has)": "In at 2.16 Å (5 O), In at 2.22 Å (5 O)", "Bader_charge_e": -0.82}], "atoms_within_3.5_Å_of_the_moving_F_xyz": "F 0.00 0.00 0.00; In -0.94 0.09 1.94; In 0.79 0.99 -1.82; O 1.16 -0.89 1.82; O -1.37 0.17 -2.06; O -2.49 0.32 0.53; Ga 1.03 -2.37 0.58; Ga -1.99 1.63 -0.83; O 2.51 0.99 -0.44; Zn 2.27 0.62 1.44; O -0.47 2.61 -1.08; O 1.32 -0.96 -2.43; In -0.59 -1.76 -2.39; Zn -2.82 -1.06 -0.76; O 0.09 -3.07 -0.86; O -0.89 2.13 2.58", "imaginary_wavenumber_cm⁻¹": 125}, "end": {"it_is": "a fluoride ion", "its_anions": [{"atom": "F", "its_metals_(and_how_many_O_each_has)": "Zn at 2.11 Å (4 O), In at 2.29 Å (5 O)", "Bader_charge_e": -0.82}]}, "end_over_the_start_eV": {"r²SCAN": 0.29, "HSE06": 0.39, "DD-PBE0": 0.41, "HISS": 0.5, "HSE06, relaxed": 0.39}, "barrier_eV": {"r²SCAN": 1.52, "HSE06": 1.63, "DD-PBE0": 1.65, "HISS": 1.77, "HSE06, relaxed": 1.62}, "barrier's_range_across_methods": {"eV": 0.26, "percent_of_their_mean": 16}, "zero-point_change_eV": -0.01, "rates": {"100 °C": {"prefactor_THz": 6.6, "log10_of_the_rate_per_second": {"r²SCAN": -7.6, "HSE06": -9.2, "DD-PBE0": -9.5, "HISS": -11.1, "HSE06, relaxed": -9.1}, "range_in_decades": 3.5}, "250 °C": {"prefactor_THz": 6.6, "log10_of_the_rate_per_second": {"r²SCAN": -1.8, "HSE06": -2.9, "DD-PBE0": -3.1, "HISS": -4.2, "HSE06, relaxed": -2.8}, "range_in_decades": 2.5}, "400 °C": {"prefactor_THz": 6.6, "log10_of_the_rate_per_second": {"r²SCAN": 1.5, "HSE06": 0.6, "DD-PBE0": 0.4, "HISS": -0.4, "HSE06, relaxed": 0.7}, "range_in_decades": 1.9}}}], "barriers_of_the_other_hops_that_were_found,_in_r²SCAN_at_the_lower_cutoff_eV": [1.65, 1.96, 2.15, 2.39]}], "note_on_the_runs": "A run of rough relaxations has up to four, with the time of all and the steps of the longest.", "run_times": ["rough r²SCAN relaxations of a search, in our DFT code, 6 runs (169 atoms): 138 to 1,259 s each on 4 vCPUs (AMD EPYC, Intel Xeon).", "rough r²SCAN bands, with their saddles and descents, in our DFT code, 26 runs (169 atoms): 537 to 9,674 s each on 4 vCPUs (AMD EPYC, Intel Xeon).", "r²SCAN saddle search and single point, in our DFT code, 2 runs (169 atoms): 569 to 741 s each on 8 vCPUs (Intel Xeon).", "single points in HSE06, DD-PBE0, HISS, with the search for lower states, in our DFT code, 4 runs (169 atoms): 39 to 54 s each on one H100.", "HSE06 saddle search and single point, in our DFT code, 2 runs (169 atoms): 31 s each on one H100.", "r²SCAN relaxation and single point, in our DFT code, 2 runs (169 atoms): 613 to 626 s each on 8 vCPUs (Intel Xeon).", "HSE06 relaxation and single point, in our DFT code, 2 runs (169 atoms): 26 to 35 s each on one H100.", "the whole cell's rough r²SCAN force constants, by finite differences, in our DFT code, 2 runs (169 atoms): 211 to 212 s each on one H100.", "the whole cell's rough r²SCAN force constants, by finite differences, in our DFT code (169 atoms): 14,012 s on 4 vCPUs (AMD EPYC)."]}